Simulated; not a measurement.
{"material": "Pm-3m YPd₃(110) on P3₂21 SiO₂(01-11)", "family": "metals on semiconductors and insulators", "design": {"substrate": "SiO2", "film": "YPd3", "fit": 1}, "method": "One abrupt interface between two stoichiometric slabs in vacuum, at 0 K, with the film strained to the substrate. Indices are on the axes of each space group's standard setting. Each crystal was relaxed beforehand in r²SCAN+rVV10 in VASP. The learned potential PET-MAD ranked its faces and endings, and with D3 chose the arrangement, and but for magnetic metals and some other magnets set the film's thinning and inner displacements and each slab's far face, which DFT holds as they are. r²SCAN+rVV10 in our DFT code (PAW, 480 eV, dipole correction) relaxed up to 6 Å on each side of the interface, and the same atoms of each slab alone, for up to three pairs of endings. The values are those of the pair with the highest work of separation less the cost of its two cuts, which is the potential's less what the bare slabs gain in DFT. That pair's bare substrate is then looked up in a table, made once beforehand, of the slabs that this library's calculations relaxed for the same cut of that face. The lowest in the same cell and on the same k-mesh is taken, unless one on another mesh, or in a smaller cell that tiles this one, is clearly lower. Any with more paired anions is passed over. The table's slab is run as it stands, in this cell and on this k-mesh, and here it's 0.75 J/m² lower than the search's own. So the work of separation, the substrate's bare levels and the dipole are that slab's. The bare film is the search's own, and may not be its lowest. The field that carries the joined cell's band edges to the interface is still fitted with the search's own slab. Band edges are those of the unstrained bulk crystals in HSE06, plus any spin–orbit shift, lined up by the atoms' potentials in each slab's middle, and followed to the interface along any field there.", "check_against_measurements": {"summary": "The barriers were compared with published measurements on 249 pairs, whatever face was measured and with a pair's two barriers related by its measured gap, and were 0.45 eV off for electrons and 0.53 for holes (root mean square), with the largest misses on wide gaps. Their differences between two substrates under one metal beat predicting none, though for electrons only narrowly without the gaps of over 5 eV, but those between two metals on one substrate didn't: they were 0.44 eV off against 0.38, though 70% of those measured at 0.2 eV or more had the right sign. The works were compared with those of 62 pairs, mostly from liquid drops on ceramics or glass and then raised by 28% (the median by which the solid metals' calculated surface energies exceed their liquids' measured surface tensions), and were 0.76 J/m² too high on average, most of all on nitrides, SiC and diamond, and their differences were worse than predicting none (1.04 against 0.54 J/m²). The dipole is unchecked. Where two metals' barriers were calculated to differ by 0.65 eV or more, the measured difference was typically a third of that, so a ranking of metals is the calculation's, and may not hold in real contacts. The 25 electron barriers that were calculated at 0.6 eV or less, with 1.5 eV or more for holes, were 0.5 eV too low on average. About a fifth of the library was added after this comparison: most of its magnets, ordered alloys and semimetals, every crystal of over 24 atoms, and those with Pr, Nd or a noble gas. Eleven electron barriers with those metals, seven of them Cr's, were then 0.77 eV off, or 0.43 without Cr on BN, which was 2.2 eV too low. Three more were stopped unfinished.", "properties": {"electron barrier": {"bar": "missed, with an error in a change of substrate of 0.63 eV, against a bar of 0.40 and 1.31 for predicting no change", "least_change_taken_as_resolved": "0.65 eV"}, "hole barrier": {"bar": "missed, with an error in a change of substrate of 0.80 eV, against a bar of 0.40 and 1.71 for predicting no change", "least_change_taken_as_resolved": "0.8 eV"}}, "failed": {"a barrier's change between two metals on one substrate": "an error of 0.44 eV, against a bar of 0.40 and 0.38 for predicting no change", "work of separation": "an error in a change of 1.04 J/m², against a bar of 0.45 and 0.54 for predicting no change"}}, "known_limit": "Against measurements of liquid metals on crystals with a gap, this method's works of separation did worse than predicting no change. They are those of ideal, clean faces, and can be many times the measured ones, above all on diamond, SiC and nitrides.", "warnings": ["Nothing tests how far the two crystals would react in time, or whether this interface could be grown. Other faces, endings or oxygen contents can give very different values."], "caution": "Some of these results are doubtful; see the notes after them.", "substrate": {"formula": "SiO2", "space_group": "P3_221", "lattice_lengths_A": [4.874, 4.874, 5.383], "face": "(01-11)", "cells_in_the_ending": 1, "outer_planes_before_relaxing": "O, SiO at 0.9 Å, SiO₂ at 1.3 Å, SiO at 1.7 Å", "on_the_relaxed_bare_face": "each element's outermost atom lies at a depth of 0.0 Å for O and 0.9 Å for Si", "hse06_gap_eV": 7.86, "r2scan_rvv10_gap_without_spin_orbit_coupling_eV": 6.59, "spin_orbit_coupling_included": false, "bare_ionisation_energy_eV": 9.21, "bare_electron_affinity_eV": 1.35}, "film": {"formula": "YPd3", "space_group": "Pm-3m", "lattice_lengths_A": [4.083, 4.083, 4.083], "face": "(110)", "cells_in_the_ending": 1, "outer_planes_before_relaxing": "YPd, Pd₂ at 1.4 Å, YPd at 2.9 Å", "on_the_relaxed_bare_face": "each element's outermost atom lies at a depth of 0.0 Å for Y and 0.0 Å for Pd", "note": "The lattice lengths are the unstrained crystal's, and the bare levels the strained film's.", "bare_work_function_eV": 3.34}, "fit": "4 cells of YPd₃(110) on 3 of SiO₂(01-11), with [1-1-1] along [1-213], in 100.0 Å² and 226 atoms; the film is strained by +3.4% and +2.6% in the plane and −2.0% along its normal", "values": {"electron_barrier_eV": 3.11, "hole_barrier_eV": 4.75, "work_of_separation_J_per_m2": 1.51, "shortest_distance_across_A": 2.17, "interface_dipole_eV": -1.12}, "standard_errors": {"electron_barrier_eV": 0.11, "hole_barrier_eV": 0.11, "interface_dipole_eV": 0.11}, "definitions": {"electron_barrier_eV": "The substrate's conduction edge less the Fermi level.", "hole_barrier_eV": "The Fermi level less the substrate's valence edge.", "work_of_separation_J_per_m2": "The energy to part the interface into two relaxed slabs, with the film still strained.", "shortest_distance_across_A": "The shortest distance between an atom of the substrate and one of the film.", "interface_dipole_eV": "How far joining raises the film's levels against the substrate's, from where a common vacuum level puts them.", "standard_errors": "Rough allowances for tied endings, a field in a slab, charge in r²SCAN's bands or a semimetal's gap on the k-mesh. They aren't statistical, and leave out the method's own error."}, "search": ["the learned potential PET-MAD, with D3's dispersion, relaxed 32 placings of 3 pairs of endings, and has a work of separation of 2.40 J/m² for this one, against its own bare slabs", "SiO₂ ends, before relaxing and in one cell of its face, in O, SiO at 0.9 Å, SiO₂ at 1.3 Å, SiO at 1.7 Å", "YPd₃ ends, before relaxing and in one cell of its face, in YPd, Pd₂ at 1.4 Å, YPd at 2.9 Å"], "other_endings": ["with YPd₃ ending in Pd, YPd at 1.4 Å, Pd₂ at 2.9 Å (the cut goes through a plane of Pd₂, and leaves it partly filled, with Pd), the search's own cells rank 0.11 J/m² behind in the same DFT, and that pair was taken no further", "with YPd₃ ending in Pd₂, YPd at 1.4 Å, Pd₂ at 2.9 Å, the search's own cells rank 0.32 J/m² behind in the same DFT, and that pair was taken no further"], "bonding": "shortest distance across 2.17 Å (Y–O, the film's atom first); contacts within 1.17 times their covalent radii and 0.7 Å of both atoms' shortest: Y–O 7.0 per nm² at 2.17–2.73 Å, Pd–Si 3.0 per nm² at 2.26–2.34 Å, Pd–O 2.0 per nm² at 2.33–2.34 Å", "structure": {"cell_A": [[-2.437, 6.84, 0.0], [-12.185, -6.84, 0.0], [0.0, 0.0, 43.2]], "symbols": "O Si O O Si O O Si O O Si O O Si O O Si O O Si O O Si O O Si O O Si O O Si O O Si O O Si O O Si O O Si O O Si O O Si O O Si O O Si O O Si O O Si O O Si O O Si O O Si O O Si O O Si O O Si O O Si O O Si O O Si O O Si O O Si O O Si O O Si O O Si O O Si O O Si O O Si O O Si O O Si O O Si O O Si O O Si O O Si O O Si O O Si O O Si O O Si O O Si O O Si O O Si O O Si O O Si O O Si O Pd Pd Y Pd Pd Pd Y Pd Pd Pd Y Pd Pd Pd Y Pd Pd Pd Y Pd Pd Pd Y Pd Pd Pd Y Pd Pd Pd Y Pd Pd Pd Y Pd Pd Pd Y Pd Pd Pd Y Pd Pd Pd Y Pd Pd Pd Y Pd Pd Pd Y Pd Pd Pd Y Pd Pd Pd Y Pd", "substrate_atoms": 162, "positions_from_the_learned_potential_A": [[-3.77, -1.36, 6.54], [-5.94, 0.56, 8.51], [-7.94, 3.47, 7.34], [-4.99, 1.62, 7.8], [-4.58, -2.02, 7.65], [-7.45, 0.99, 8.35], [-3.23, 5.86, 8.44], [-8.44, 2.27, 8.22], [-6.17, 4.31, 9.01], [-8.65, 2.71, 9.78], [-6.15, 4.7, 10.54], [-5.6, 0.84, 10.45], [-2.73, -0.87, 10.82], [-4.7, 2.24, 10.97], [-5.13, -1.7, 11.18], [-5.73, 3.39, 11.4], [-1.28, -0.51, 11.4], [-8.64, 1.92, 12.23], [-1.33, -0.19, 12.97], [-8.62, 2.18, 13.83], [-3.2, -1.73, 13.97], [-7.66, 3.44, 14.15], [-2.26, -0.44, 14.26], [-5.22, 2.52, 14.38], [-8.07, 0.85, 14.55], [-6.18, 3.78, 14.7], [-1.33, -0.68, 15.55], [-6.2, 4.04, 16.29], [-1.31, -0.42, 17.15], [-8.07, 2.51, 17.3], [-5.22, 0.84, 17.47], [-7.14, 3.8, 17.58], [-2.78, -0.09, 17.7], [-3.2, 5.08, 17.87], [-8.62, 1.18, 18.02], [-6.2, 3.55, 18.87], [-8.64, 1.44, 19.61], [-6.15, 3.89, 20.44], [-0.61, -0.1, 20.69], [-5.18, 5.15, 20.76], [-4.72, 1.25, 20.91], [-5.18, -2.62, 21.0], [-5.61, 2.56, 21.18], [-3.71, 5.44, 21.35], [-8.59, 0.61, 22.01], [-3.76, 5.79, 22.93], [-8.49, 1.13, 23.51], [-5.62, 4.22, 23.82], [-7.48, 2.38, 23.53], [-4.73, 5.52, 24.19], [-5.12, 1.8, 24.66], [-3.26, -0.07, 24.52], [-6.34, 2.96, 24.55], [-3.82, 5.28, 25.52], [-13.51, -1.36, 6.54], [-1.07, 0.56, 8.51], [-3.07, 3.47, 7.34], [-12.3, -5.22, 7.8], [-2.14, 4.82, 7.65], [-2.57, 0.99, 8.35], [-10.54, -0.98, 8.44], [-3.56, 2.27, 8.22], [-13.48, -2.53, 9.01], [-3.77, 2.71, 9.78], [-13.46, -2.14, 10.54], [-0.72, 0.84, 10.45], [-12.47, -0.87, 10.82], [-12.01, -4.6, 10.97], [-2.69, 5.14, 11.18], [-13.04, -3.45, 11.4], [-11.03, -0.51, 11.4], [-3.77, 1.92, 12.23], [-11.08, -0.19, 12.97], [-3.74, 2.18, 13.83], [-12.95, -1.73, 13.97], [-2.78, 3.44, 14.15], [-12.01, -0.44, 14.26], [-12.53, -4.32, 14.38], [-3.2, 0.85, 14.55], [-13.49, -3.06, 14.7], [-11.08, -0.68, 15.55], [-13.51, -2.8, 16.29], [-11.05, -0.42, 17.15], [-3.2, 2.51, 17.3], [-0.35, 0.84, 17.47], [-2.26, 3.8, 17.58], [-12.53, -0.09, 17.7], [-10.51, -1.76, 17.87], [-3.74, 1.18, 18.02], [-1.33, 3.55, 18.87], [-3.77, 1.44, 19.61], [-13.52, -3.05, 20.47], [-10.6, -0.14, 20.58], [-12.56, -1.8, 20.78], [-11.95, -5.6, 20.95], [-2.8, 4.13, 21.06], [-12.96, -4.37, 21.21], [-11.08, -1.49, 21.33], [-3.89, 1.06, 22.28], [-11.18, -1.26, 22.92], [-3.74, 1.33, 23.86], [-12.85, -2.77, 24.41], [-2.61, 2.46, 24.11], [-11.89, -1.46, 24.35], [-12.34, -5.33, 24.66], [-12.94, -0.17, 24.57], [-1.3, 2.72, 25.07], [-10.79, -1.53, 25.5], [-8.64, -1.36, 6.54], [-10.82, 0.56, 8.51], [-10.38, -3.37, 7.34], [-9.86, 1.62, 7.8], [-9.45, -2.02, 7.65], [-12.32, 0.99, 8.35], [-5.67, -0.98, 8.44], [-10.88, -4.57, 8.22], [-8.6, -2.53, 9.01], [-11.08, -4.13, 9.78], [-8.59, -2.14, 10.54], [-10.47, 0.84, 10.45], [-7.6, -0.87, 10.82], [-9.58, 2.24, 10.97], [-10.01, -1.7, 11.18], [-8.17, -3.45, 11.4], [-6.15, -0.51, 11.4], [-11.08, -4.92, 12.23], [-6.2, -0.19, 12.97], [-11.05, -4.66, 13.83], [-8.07, -1.73, 13.97], [-10.09, -3.4, 14.15], [-7.14, -0.44, 14.26], [-10.09, 2.52, 14.38], [-12.95, 0.85, 14.55], [-8.62, -3.06, 14.7], [-6.2, -0.68, 15.55], [-8.64, -2.8, 16.29], [-6.18, -0.42, 17.15], [-10.51, -4.33, 17.3], [-10.09, 0.84, 17.47], [-9.57, -3.04, 17.58], [-7.66, -0.09, 17.7], [-5.64, -1.76, 17.87], [-11.05, -5.66, 18.02], [-8.64, -3.29, 18.87], [-11.08, -5.4, 19.61], [-8.59, -3.07, 20.47], [-5.68, -0.04, 20.68], [-7.64, -1.82, 20.8], [-9.61, 1.1, 20.84], [-10.07, -2.72, 21.05], [-8.03, -4.41, 21.19], [-6.18, -1.41, 21.35], [-11.01, -5.67, 22.3], [-6.21, -1.23, 22.96], [-10.89, -5.56, 23.9], [-8.01, -2.69, 24.29], [-9.89, -4.41, 24.49], [-7.02, -1.4, 24.33], [-9.99, 1.51, 23.92], [-7.94, -0.02, 24.55], [-8.26, -4.22, 24.85], [-6.13, -1.29, 25.66], [-6.98, 2.83, 36.66], [-7.08, -2.23, 36.66], [-4.6, -1.41, 35.48], [-4.6, 3.73, 35.42], [-7.01, -2.28, 33.97], [-7.06, 2.88, 33.97], [-4.6, 3.72, 32.64], [-4.6, -1.41, 32.6], [-7.04, 2.86, 31.27], [-7.03, -2.28, 31.19], [-4.62, -1.5, 29.67], [-4.56, 3.73, 29.81], [-7.14, -2.3, 28.32], [-6.84, 2.65, 28.62], [-4.51, 3.7, 26.98], [-7.52, 3.65, 26.36], [-9.42, -0.59, 36.66], [-11.96, 1.19, 36.66], [-9.47, 2.01, 35.48], [-7.03, 0.3, 35.42], [-11.89, 1.14, 33.97], [-9.49, -0.54, 33.97], [-7.04, 0.3, 32.64], [-9.47, 2.01, 32.6], [-9.45, -0.53, 31.2], [-11.92, 1.19, 31.2], [-9.5, 2.06, 29.81], [-7.0, 0.17, 29.74], [-12.07, 1.33, 28.4], [-9.38, -0.41, 28.38], [-6.91, 0.43, 26.79], [-9.83, 2.04, 26.94], [-11.86, -4.01, 36.66], [-2.21, 4.61, 36.66], [-11.91, -1.41, 35.48], [-9.47, -3.12, 35.42], [-2.14, 4.56, 33.97], [-11.93, -3.96, 33.97], [-9.47, -3.12, 32.64], [-11.91, -1.41, 32.6], [-11.87, -3.99, 31.17], [-2.16, 4.61, 31.23], [-11.89, -1.37, 29.88], [-9.52, -3.04, 29.75], [-2.23, 4.6, 28.44], [-11.99, -3.96, 28.28], [-9.81, -2.85, 26.91], [-12.2, -1.14, 27.27], [-2.11, -0.59, 36.66], [-4.65, 1.19, 36.66], [-2.16, 2.01, 35.48], [-11.91, -6.54, 35.42], [-4.58, 1.14, 33.97], [-2.18, -0.54, 33.97], [-11.91, -6.54, 32.64], [-2.16, 2.01, 32.6], [-2.18, -0.57, 31.22], [-4.62, 1.12, 31.21], [-2.11, 2.04, 29.9], [-11.9, -6.53, 29.65], [-4.49, 1.13, 28.45], [-2.16, -0.53, 28.48], [-0.05, -0.02, 26.53], [-2.19, 1.97, 27.11]], "relaxed_positions_A": [[-3.77, -1.36, 6.54], [-5.94, 0.56, 8.51], [-7.94, 3.47, 7.34], [-4.99, 1.62, 7.8], [-4.58, -2.02, 7.65], [-7.45, 0.99, 8.35], [-3.23, 5.86, 8.44], [-8.44, 2.27, 8.22], [-6.17, 4.31, 9.01], [-8.65, 2.71, 9.78], [-6.15, 4.7, 10.54], [-5.6, 0.84, 10.45], [-2.73, -0.87, 10.82], [-4.7, 2.24, 10.97], [-5.13, -1.7, 11.18], [-5.73, 3.39, 11.4], [-1.28, -0.51, 11.4], [-8.64, 1.92, 12.23], [-1.33, -0.19, 12.97], [-8.62, 2.18, 13.83], [-3.2, -1.73, 13.97], [-7.66, 3.44, 14.15], [-2.26, -0.44, 14.26], [-5.22, 2.52, 14.38], [-8.07, 0.85, 14.55], [-6.18, 3.78, 14.7], [-1.33, -0.68, 15.55], [-6.2, 4.04, 16.29], [-1.31, -0.42, 17.15], [-8.07, 2.51, 17.3], [-5.22, 0.84, 17.47], [-7.14, 3.8, 17.58], [-2.78, -0.09, 17.7], [-3.2, 5.08, 17.87], [-8.62, 1.18, 18.02], [-6.2, 3.55, 18.87], [-8.64, 1.44, 19.61], [-6.16, 3.87, 20.46], [-0.65, -0.11, 20.63], [-5.19, 5.14, 20.76], [-4.72, 1.24, 20.92], [-5.19, -2.63, 20.99], [-5.62, 2.54, 21.17], [-3.72, 5.43, 21.35], [-8.59, 0.63, 22.03], [-3.74, 5.78, 22.93], [-8.47, 1.16, 23.53], [-5.53, 4.17, 23.85], [-7.45, 2.41, 23.51], [-4.68, 5.51, 24.22], [-5.14, 1.72, 24.6], [-3.26, -0.11, 24.49], [-6.33, 2.93, 24.58], [-3.77, 5.32, 25.54], [-13.51, -1.36, 6.54], [-1.07, 0.56, 8.51], [-3.07, 3.47, 7.34], [-12.3, -5.22, 7.8], [-2.14, 4.82, 7.65], [-2.57, 0.99, 8.35], [-10.54, -0.98, 8.44], [-3.56, 2.27, 8.22], [-13.48, -2.53, 9.01], [-3.77, 2.71, 9.78], [-13.46, -2.14, 10.54], [-0.72, 0.84, 10.45], [-12.47, -0.87, 10.82], [-12.01, -4.6, 10.97], [-2.69, 5.14, 11.18], [-13.04, -3.45, 11.4], [-11.03, -0.51, 11.4], [-3.77, 1.92, 12.23], [-11.08, -0.19, 12.97], [-3.74, 2.18, 13.83], [-12.95, -1.73, 13.97], [-2.78, 3.44, 14.15], [-12.01, -0.44, 14.26], [-12.53, -4.32, 14.38], [-3.2, 0.85, 14.55], [-13.49, -3.06, 14.7], [-11.08, -0.68, 15.55], [-13.51, -2.8, 16.29], [-11.05, -0.42, 17.15], [-3.2, 2.51, 17.3], [-0.35, 0.84, 17.47], [-2.26, 3.8, 17.58], [-12.53, -0.09, 17.7], [-10.51, -1.76, 17.87], [-3.74, 1.18, 18.02], [-1.33, 3.55, 18.87], [-3.77, 1.44, 19.61], [-13.52, -3.05, 20.48], [-10.59, -0.14, 20.56], [-12.55, -1.8, 20.77], [-11.97, -5.63, 20.94], [-2.8, 4.13, 21.04], [-12.96, -4.38, 21.2], [-11.07, -1.48, 21.33], [-3.85, 1.06, 22.26], [-11.16, -1.24, 22.92], [-3.73, 1.3, 23.86], [-12.83, -2.81, 24.32], [-2.61, 2.43, 24.11], [-11.87, -1.5, 24.35], [-12.34, -5.37, 24.64], [-12.9, -0.2, 24.57], [-1.27, 2.71, 25.06], [-10.76, -1.62, 25.49], [-8.64, -1.36, 6.54], [-10.82, 0.56, 8.51], [-10.38, -3.37, 7.34], [-9.86, 1.62, 7.8], [-9.45, -2.02, 7.65], [-12.32, 0.99, 8.35], [-5.67, -0.98, 8.44], [-10.88, -4.57, 8.22], [-8.6, -2.53, 9.01], [-11.08, -4.13, 9.78], [-8.59, -2.14, 10.54], [-10.47, 0.84, 10.45], [-7.6, -0.87, 10.82], [-9.58, 2.24, 10.97], [-10.01, -1.7, 11.18], [-8.17, -3.45, 11.4], [-6.15, -0.51, 11.4], [-11.08, -4.92, 12.23], [-6.2, -0.19, 12.97], [-11.05, -4.66, 13.83], [-8.07, -1.73, 13.97], [-10.09, -3.4, 14.15], [-7.14, -0.44, 14.26], [-10.09, 2.52, 14.38], [-12.95, 0.85, 14.55], [-8.62, -3.06, 14.7], [-6.2, -0.68, 15.55], [-8.64, -2.8, 16.29], [-6.18, -0.42, 17.15], [-10.51, -4.33, 17.3], [-10.09, 0.84, 17.47], [-9.57, -3.04, 17.58], [-7.66, -0.09, 17.7], [-5.64, -1.76, 17.87], [-11.05, -5.66, 18.02], [-8.64, -3.29, 18.87], [-11.08, -5.4, 19.61], [-8.6, -3.07, 20.48], [-5.66, -0.05, 20.66], [-7.64, -1.81, 20.8], [-9.6, 1.1, 20.86], [-10.08, -2.73, 21.03], [-8.04, -4.42, 21.18], [-6.18, -1.41, 21.35], [-11.04, -5.77, 22.28], [-6.19, -1.21, 22.96], [-10.9, -5.62, 23.88], [-8.0, -2.68, 24.17], [-9.9, -4.43, 24.34], [-7.03, -1.4, 24.32], [-9.97, 1.53, 23.94], [-7.91, -0.0, 24.53], [-8.31, -4.18, 24.82], [-6.16, -1.35, 25.66], [-7.0, 2.88, 36.71], [-7.09, -2.18, 36.71], [-4.61, -1.37, 35.53], [-4.61, 3.77, 35.47], [-7.02, -2.24, 34.02], [-7.07, 2.92, 34.02], [-4.61, 3.76, 32.69], [-4.61, -1.37, 32.65], [-7.07, 2.9, 31.29], [-7.05, -2.23, 31.2], [-4.61, -1.43, 29.78], [-4.56, 3.79, 29.85], [-7.12, -2.29, 28.33], [-6.79, 2.67, 28.68], [-4.54, 3.8, 27.06], [-7.5, 3.57, 26.4], [-9.43, -0.55, 36.71], [-11.97, 1.24, 36.71], [-9.48, 2.05, 35.53], [-7.04, 0.35, 35.47], [-11.9, 1.18, 34.02], [-9.5, -0.5, 34.02], [-7.05, 0.34, 32.69], [-9.48, 2.05, 32.65], [-9.46, -0.49, 31.23], [-11.93, 1.23, 31.23], [-9.49, 2.09, 29.85], [-7.02, 0.18, 29.73], [-12.09, 1.36, 28.43], [-9.4, -0.36, 28.38], [-6.81, 0.4, 26.84], [-9.9, 2.07, 26.92], [-11.87, -3.97, 36.71], [-2.22, 4.66, 36.71], [-11.92, -1.37, 35.53], [-9.48, -3.07, 35.47], [-2.15, 4.6, 34.02], [-11.94, -3.92, 34.02], [-9.48, -3.08, 32.69], [-11.92, -1.37, 32.65], [-11.88, -3.94, 31.19], [-2.18, 4.65, 31.25], [-11.91, -1.33, 29.94], [-9.51, -3.01, 29.8], [-2.22, 4.63, 28.46], [-12.03, -3.93, 28.29], [-9.79, -2.82, 27.02], [-12.17, -1.12, 27.3], [-2.12, -0.55, 36.71], [-4.66, 1.24, 36.71], [-2.17, 2.05, 35.53], [-11.92, -6.49, 35.47], [-4.59, 1.18, 34.02], [-2.19, -0.5, 34.02], [-11.92, -6.5, 32.69], [-2.17, 2.05, 32.65], [-2.18, -0.52, 31.25], [-4.66, 1.18, 31.21], [-2.13, 2.05, 29.96], [-11.91, -6.49, 29.69], [-4.48, 1.18, 28.43], [-2.18, -0.47, 28.47], [-0.05, 0.04, 26.64], [-2.17, 2.04, 27.09]], "largest_force_eV_per_A": 0.061}, "notes_on_the_results": {"warnings": ["The slab of SiO₂ carries a field, by which its levels are put 0.70 eV higher at the interface than in its middle. The values are less sure for that.", "Alone, the slab of SiO₂ has states deep in its gap, as a face that isn't fully reconstructed does. Its bare levels, the dipole and the work may therefore be far from a real surface's, and so may the line-up where the crystals hardly bond.", "The joined cell has rearranged, moving an atom of Pd in YPd₃ by 2.0 Å, and another search could end elsewhere.", "Alone, the slab of SiO₂ has rearranged, moving an atom of O by 1.9 Å. Its bare levels are that slab's, and the work is measured against it.", "The method joins the film to the table's slab again only where under 0.5 J/m² of work is left, so this joined cell is the search's own, and may not be the lowest. A lower one would have a higher work, and could have another line-up and dipole.", "The comparison with measurements had each search's own bare slabs and joined cell, so it doesn't test a work that is found this way."]}, "run_times": ["structure search with the learned potential PET-MAD and D3 (226 atoms): 950 s on 16 vCPUs (AMD EPYC).", "r²SCAN+rVV10 potentials and edges of a bulk crystal in our DFT code (9 atoms): 8 s on 16 vCPUs (AMD EPYC).", "HSE06 band edges of a bulk crystal in our DFT code (9 atoms): 16 s on 16 vCPUs (AMD EPYC).", "r²SCAN+rVV10 relaxation of a slab in our DFT code, 7 runs (64 to 226 atoms): 46 to 828 s each on 16 vCPUs (AMD EPYC, Intel Xeon).", "r²SCAN+rVV10 single point of a slab in our DFT code, 7 runs (64 to 226 atoms): 106 to 1,005 s each on 16 vCPUs (Intel Xeon).", "r²SCAN+rVV10 single point of the table's slab in our DFT code (162 atoms): 210 s on 16 vCPUs (Intel Xeon).", "HSE06 band edges of SiO₂, at listed points and over the zone, in our DFT code (9 atoms): 8 s on 16 vCPUs (AMD EPYC)."]}